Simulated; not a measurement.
{"material": "amorphous Si₅₉Ta₃₆Sr₅ oxynitride with 22% N", "family": "silicate, aluminate and oxynitride glasses", "design": {"Al": 0, "Mg": 0, "Sr": 5, "La": 0, "Y": 0, "Sc": 0, "Ta": 36, "Ti": 0, "nitrogen": 22}, "nominal_atomic_percent": {"Si": 20.21, "Ta": 12.33, "Sr": 1.71, "O": 51.28, "N": 14.46}, "method": "One small cell of this glass, which a learned potential quenched from the melt. r²SCAN in the DFT code relaxed the atoms without spin, in a cell whose volume the potential had set, and HSE06 was run on the result. A gap lies between a cell's highest filled and lowest empty levels at Γ, so tail and defect states count. The formation energy is from the elements' crystals and O₂ and N₂ molecules, with no correction. The quench is many orders of magnitude faster than any real melt's, and the glass has no hydrogen or pores, so a deposited film may be denser or lighter. This composition may crystallise, unmix or lose nitrogen when it is really melted.", "check_against_measurements": "None of these values has been checked against measurements.", "atoms_in_the_cell": {"N": 12, "O": 42, "Si": 17, "Sr": 1, "Ta": 10}, "shows_crystalline_order": false, "formation_energy_ev_per_atom": -2.44, "r2scan_gap_ev": 2.851, "hse06_gap_ev": 3.812, "relaxation": {"converged": true, "steps": 8, "energy_change_ev": -0.336, "largest_force_left_ev_per_angstrom": 0.034}, "structure_from_the_learned_potential": {"cubic_cell_side_angstrom": 10.634, "positions_angstrom": {"N": [[5.108, 0.113, 3.878], [10.361, 0.877, 5.684], [5.115, 8.043, 3.863], [2.709, 8.998, 3.586], [9.374, 2.617, 4.254], [4.787, 9.708, 1.106], [6.12, 5.736, 2.812], [5.776, 6.861, 10.451], [6.072, 3.045, 4.434], [5.021, 2.052, 1.725], [10.305, 3.786, 9.525], [3.599, 1.054, 10.055]], "O": [[3.368, 6.496, 5.357], [10.032, 1.339, 10.457], [0.107, 3.269, 6.831], [4.345, 5.868, 8.022], [1.739, 10.511, 7.323], [10.492, 8.938, 6.303], [3.711, 4.021, 3.539], [7.548, 3.408, 2.24], [5.777, 1.887, 7.316], [8.164, 7.128, 4.767], [9.833, 10.486, 8.265], [10.032, 3.267, 1.63], [8.337, 2.735, 7.667], [0.159, 6.501, 5.795], [7.716, 8.946, 9.609], [2.981, 0.694, 2.358], [2.261, 9.499, 0.685], [3.41, 4.142, 6.233], [7.537, 0.756, 5.497], [0.72, 6.077, 0.245], [8.518, 6.526, 10.41], [9.168, 9.819, 0.913], [5.719, 5.639, 5.863], [4.737, 4.382, 0.816], [3.627, 3.771, 9.429], [8.795, 10.609, 3.418], [9.202, 5.246, 7.853], [1.504, 3.014, 4.718], [1.64, 2.759, 0.591], [0.018, 7.299, 8.416], [1.171, 6.459, 3.396], [0.561, 10.338, 2.513], [7.199, 8.101, 1.489], [2.118, 7.917, 7.103], [3.667, 6.775, 1.853], [9.803, 8.196, 2.965], [3.725, 1.852, 5.405], [9.333, 5.097, 3.342], [7.341, 1.178, 9.437], [6.375, 3.778, 9.097], [3.562, 9.313, 8.894], [3.954, 9.517, 6.115]], "Si": [[0.524, 7.588, 6.933], [8.924, 0.985, 4.682], [9.031, 3.547, 2.844], [4.214, 9.415, 4.454], [0.083, 2.546, 5.357], [3.565, 10.041, 10.422], [4.187, 5.568, 6.436], [0.109, 10.418, 6.906], [9.709, 9.721, 2.425], [3.118, 3.263, 4.828], [4.648, 0.492, 2.252], [2.902, 9.293, 7.39], [7.361, 7.639, 10.533], [6.924, 2.383, 8.386], [9.616, 3.708, 7.962], [2.092, 9.974, 2.265], [0.03, 2.791, 0.227]], "Sr": [[2.999, 2.116, 7.779]], "Ta": [[8.784, 10.61, 9.842], [3.533, 2.64, 0.411], [5.743, 1.498, 5.308], [10.123, 5.884, 9.626], [5.307, 7.813, 1.629], [5.672, 3.751, 2.695], [6.388, 6.644, 4.393], [9.952, 6.673, 4.067], [5.11, 5.084, 9.666], [2.913, 7.016, 3.567]]}}, "structure_relaxed_by_dft": {"cubic_cell_side_angstrom": 10.634, "positions_angstrom": {"N": [[5.099, 0.126, 3.884], [10.35, 0.86, 5.694], [5.115, 8.044, 3.877], [2.724, 9.028, 3.542], [9.388, 2.608, 4.273], [4.755, 9.687, 1.116], [6.052, 5.732, 2.834], [5.769, 6.86, 10.469], [6.101, 2.961, 4.445], [5.066, 2.048, 1.709], [10.278, 3.809, 9.529], [3.647, 1.063, 10.066]], "O": [[3.308, 6.489, 5.33], [9.978, 1.369, 10.437], [0.134, 3.228, 6.849], [4.33, 5.823, 8.008], [1.728, 10.513, 7.332], [10.475, 8.927, 6.318], [3.751, 3.93, 3.546], [7.577, 3.454, 2.309], [5.761, 1.925, 7.351], [8.176, 7.057, 4.731], [9.819, 10.486, 8.269], [10.044, 3.256, 1.635], [8.336, 2.746, 7.677], [0.182, 6.522, 5.76], [7.727, 8.941, 9.647], [2.999, 0.75, 2.3], [2.221, 9.55, 0.639], [3.353, 4.145, 6.226], [7.544, 0.739, 5.522], [0.774, 5.995, 0.178], [8.516, 6.496, 10.478], [9.155, 9.857, 0.921], [5.66, 5.633, 5.844], [4.822, 4.347, 0.808], [3.584, 3.774, 9.477], [8.793, 0.004, 3.419], [9.271, 5.263, 7.776], [1.503, 2.961, 4.697], [1.619, 2.699, 0.556], [0.045, 7.32, 8.443], [1.174, 6.515, 3.304], [0.565, 10.399, 2.505], [7.195, 8.102, 1.515], [2.109, 7.923, 7.101], [3.633, 6.792, 1.833], [9.819, 8.243, 2.962], [3.72, 1.841, 5.45], [9.436, 5.099, 3.342], [7.316, 1.196, 9.458], [6.391, 3.816, 9.107], [3.565, 9.336, 8.881], [3.949, 9.527, 6.115]], "Si": [[0.51, 7.58, 6.95], [8.911, 0.982, 4.703], [9.087, 3.562, 2.874], [4.222, 9.415, 4.45], [0.097, 2.522, 5.372], [3.567, 10.041, 10.414], [4.131, 5.565, 6.414], [0.096, 10.403, 6.915], [9.713, 9.77, 2.42], [3.109, 3.225, 4.84], [4.672, 0.492, 2.251], [2.89, 9.294, 7.387], [7.386, 7.628, 10.564], [6.928, 2.398, 8.387], [9.621, 3.728, 7.947], [2.09, 10.028, 2.221], [0.02, 2.803, 0.212]], "Sr": [[3.002, 2.146, 7.805]], "Ta": [[8.77, 0.005, 9.836], [3.516, 2.612, 0.441], [5.737, 1.463, 5.343], [10.119, 5.89, 9.632], [5.316, 7.768, 1.607], [5.707, 3.701, 2.689], [6.357, 6.636, 4.403], [9.956, 6.718, 4.062], [5.087, 5.048, 9.672], [2.895, 7.045, 3.532]]}}, "run_times": ["a learned potential's quench at 7 K/ps in LAMMPS, 4 melts to a run, 4 runs (397 to 402 atoms): 2,907 to 3,449 s each on 4 vCPUs (AMD EPYC, Intel Xeon).", "a learned potential's quench of 6 small cells in LAMMPS (82 atoms): 190 s on 4 vCPUs (AMD EPYC).", "r²SCAN relaxation, 6 runs (81 to 82 atoms): 50 to 125 s each on 16 vCPUs (Intel Xeon).", "r²SCAN single point, 6 runs (81 to 82 atoms): 7 to 15 s each on 16 vCPUs (Intel Xeon).", "HSE06 single point, 6 runs (81 to 82 atoms): 20 to 38 s each on 16 vCPUs (Intel Xeon)."]}